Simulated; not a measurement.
{"formula": "Gd2O2(CO3)", "space_group": "Ama2", "property": "orbital make-up of the electronic states", "method": {"name": "r²SCAN, with Löwdin's projections of the states", "program": "our DFT code", "known_error": "In our tests on 61 crystals, our DFT code and VASP agreed within 0.05 eV on a centre and 1 point on a share nine times in ten, but another choice of orbitals often changes a share by 10 to 60% of itself, and typically moves a centre by 0.1 eV, or by 0.3 for an early metal's d and 0.7 for a metal's p."}, "notes": ["Our DFT code projects the states on free atoms' orbitals, made orthogonal by Löwdin's method, and our own script averages over energy, so counts and shares are approximate.", "A shell's centre is the mean energy of the middle 80% of its filled states, over all its element's atoms, and its marks are the means around their 10% and 90% points. Its count includes its share of the bonds, so a formally empty shell has one too.", "What a shell has below the lowest energy that is counted, as in the 2s bands of N, O and F, is left out, so its count can be short.", "r²SCAN puts Gd's filled 4f states about 3 eV too high, and its empty ones too low.", "Energies are from the valence-band top, and states are counted down to −12 eV. A shell may have gaps between its marks, so its centre is a mean and needn't be a level. Weight in a distant band can pull a mark far out, and the centre too.", "The shares of the highest filled and the lowest empty state are means over any states that are degenerate with them. Those within 0.3 eV can differ, since a flatter band nearby can outweigh that state.", "The rest of the states lies in shells that aren't named, such as most elements' outer s, or in no orbital, as between the atoms. Most metals' empty p shells aren't projected on, so their neighbours' counts and shares take in part of that weight.", "The d shell of Gd is wide enough to take in part of the neighbours' states, so its weight in the filled states can be too high.", "These states are calculated without spin–orbit coupling, which would split Gd 4f.", "The remaining notes are on the crystal's structure and ground state.", "The gap in r²SCAN is typically 20 to 30% too narrow, by our tests.", "r²SCAN can choose the wrong magnetic order, or give one to a crystal that really has none."], "structure": {"cell": {"a": 15.332, "b": 6.688, "c": 3.951}, "sites": [["Gd", "8c", 0.0938, 0.1674, 0], ["C", "4b", 0.25, 0.0359, 0.3878], ["O", "4b", 0.25, 0.1254, 0.1043], ["O", "8c", 0.0573, 0.3318, 0.5024], ["O", "8c", 0.1757, 0.4932, 0.0225]], "relaxed_in": "r²SCAN", "starting_structure": "a guess, made by putting other elements into another crystal's structure, and relaxing or resizing it with learned potentials"}, "values": {"filled_shells": {"Gd 5d": {"electrons_per_atom": 1.2, "centre_eV": -2.36, "lower_mark_eV": -5.9, "upper_mark_eV": -0.8}, "Gd 4f": {"electrons_per_atom": 7.1, "centre_eV": -2.19, "lower_mark_eV": -2.5, "upper_mark_eV": -1.5}, "C 2p": {"electrons_per_atom": 1.4, "centre_eV": -6.31, "lower_mark_eV": -6.9, "upper_mark_eV": -5.2}, "O 2p": {"electrons_per_atom": 4.8, "centre_eV": -2.42, "lower_mark_eV": -6.8, "upper_mark_eV": -0.5}}, "shares_within_0.3_eV_of_the_valence_band_top_percent": {"O 2p": 88, "Gd 4f": 8, "Gd 5d": 2, "the rest": 2}, "shares_within_0.3_eV_of_the_conduction_band_bottom_percent": {"Gd 4f": 76, "Gd 5d": 17, "O 2p": 3, "C 2p": 1, "the rest": 3}, "shares_of_the_highest_filled_state_percent": {"O 2p": 90, "Gd 4f": 7, "Gd 5d": 2, "the rest": 1}, "shares_of_the_lowest_empty_state_percent": {"Gd 5d": 51, "Gd 4f": 40, "O 2p": 6, "the rest": 3}}, "ground_state": {"method": "r²SCAN", "program": "our DFT code", "energy_above_hull_meV_per_atom": 0, "magnetic_order": "antiferromagnetic"}, "run_times": {"this_property": ["Our DFT code, r²SCAN single point with density of states (16 atoms, 192 k-points, 1,024-point k-mesh for the density of states, spin-polarised): 3.3 min on 16 vCPUs (Intel Xeon)."]}}